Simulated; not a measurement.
{"formula": "ScHf5Co6", "space_group": "Immm", "property": "Bader charges", "method": {"name": "r²SCAN, with Bader's analysis of the density", "program": "our DFT code", "known_error": "In our tests on over 100 crystals, our DFT code's and VASP's mean charges of an element differed by 0.01 e in the median, and by about 0.3 e at most, in perchlorates, where our DFT code's match a calculation with all the electrons."}, "notes": ["A Bader charge is not an oxidation state: in a salt it's usually smaller, and in an alloy it also counts how the atoms share the space.", "Our own script averages the atoms' charges, and gives any maximum of the density on a bond between two like atoms of a non-metal or metalloid to those atoms.", "Electrons between the atoms, as in an electride, count as an atom's unless the density has a maximum there.", "The values leave out spin–orbit coupling.", "The remaining notes are on the crystal's structure and ground state.", "r²SCAN can give a metal moments that are too large, or that the real one lacks, and can choose the wrong order."], "structure": {"cell": {"a": 4.475, "b": 6.327, "c": 13.427}, "sites": [["Sc", "2a", 0, 0, 0], ["Hf", "2d", 0.5, 0, 0.5], ["Hf", "4i", 0, 0, 0.333], ["Hf", "4j", 0.5, 0, 0.1647], ["Co", "4h", 0, 0.2443, 0.5], ["Co", "8l", 0, 0.253, 0.1688]], "relaxed_in": "r²SCAN", "starting_structure": "a guess, made by putting other elements into another crystal's structure, and relaxing or resizing it with learned potentials"}, "values": {"mean_charges_e": {"Sc": 1.49, "Hf": 1.37, "Co": -1.39}, "mean_basin_volumes_Å3": {"Sc": 10.5, "Hf": 14.2, "Co": 18.1}}, "ground_state": {"method": "r²SCAN", "program": "our DFT code", "energy_above_hull_meV_per_atom": 0, "magnetic_order": "ferromagnetic"}, "run_times": {"this_property": ["Our DFT code, r²SCAN single point with Bader charges (12 atoms, 480 k-points, spin-polarised): 36 s on 16 vCPUs (AMD EPYC)."]}}